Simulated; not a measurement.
{"material": "I4/mmm Sr₄P₂O(001) on I4₁/a BaWO₄(001)", "family": "junctions of semiconductors and insulators", "design": {"substrate": "BaWO4", "film": "Sr4P2O", "fit": 1}, "method": "One abrupt interface between two stoichiometric slabs in vacuum, at 0 K, with the film strained to the substrate. Indices are on the axes of each space group's standard setting. Each crystal was relaxed beforehand in r²SCAN+rVV10 in VASP. The learned potential PET-MAD ranked its faces and endings, and with D3 chose the arrangement, and but for magnetic metals and some other magnets set the film's thinning and inner displacements and each slab's far face, which DFT holds as they are. r²SCAN+rVV10 in our DFT code (PAW, 480 eV, dipole correction) relaxed up to 6 Å on each side of the interface, and the same atoms of each slab alone, for up to three pairs of endings. The values are those of the pair with the highest work of separation less the cost of its two cuts, which is the potential's less what the bare slabs gain in DFT. Band edges are those of the unstrained bulk crystals in HSE06, plus any spin–orbit shift from r²SCAN in VASP, lined up by the atoms' potentials in each slab's middle, and followed to the interface along any field there.", "check_against_measurements": {"summary": "The valence offsets were compared with published measurements on 103 pairs, whatever face was measured, and the conduction offsets on 40, many of them derived from measured gaps. They were 0.91 and 0.93 eV off (root mean square). Half of the valence offsets were within 0.38 eV, but 19 missed by over 1 eV, and the worst by 3.9 eV. Sorted afterwards, those with a face that is said to be made neutral by a partly filled plane, or with a warning of a field, did no better than predicting no change, and those with a gap of over 6 eV were about 1.2 eV off. The work and the dipole are unchecked. About a fifth of the library was added after this comparison: most of its magnets, ordered alloys and semimetals, every crystal of over 24 atoms, and those with Pr, Nd or a noble gas.", "properties": {"valence offset": {"bar": "missed, with a mean error in a change of 0.92 eV, against a bar of 0.35 and 1.76 for predicting no change", "least_change_taken_as_resolved": "0.95 eV"}, "conduction offset": {"bar": "missed, with a mean error in a change of 0.70 eV, against a bar of 0.35 and 1.42 for predicting no change", "least_change_taken_as_resolved": "0.95 eV"}}}, "known_limit": "Our DFT code often warns that a k-mesh, which is shifted off Γ, lacks the crystal's symmetry. For 107 bulk crystals with that warning, the HSE06 gaps were within 0.1 eV of VASP's. Its effect on the slabs is untested.", "warnings": ["Nothing tests how far the two crystals would react in time, or whether this interface could be grown. Other faces, endings or oxygen contents can give very different values."], "substrate": {"formula": "BaWO4", "space_group": "I4_1/a", "lattice_lengths_A": [5.609, 5.609, 12.56], "face": "(001)", "cells_in_the_ending": 1, "outer_planes_before_relaxing": "O₂, BaW at 1.0 Å, O₂ at 2.0 Å", "on_the_relaxed_bare_face": "each element's outermost atom lies at a depth of 0.0 Å for O, 0.9 Å for Ba and 1.0 Å for W", "hse06_gap_eV": 6.22, "r2scan_rvv10_gap_without_spin_orbit_coupling_eV": 5.19, "spin_orbit_coupling_included": true, "bare_ionisation_energy_eV": 8.03, "bare_electron_affinity_eV": 1.81}, "film": {"formula": "Sr4P2O", "space_group": "I4/mmm", "lattice_lengths_A": [4.796, 4.796, 15.947], "face": "(001)", "cells_in_the_ending": 1, "outer_planes_before_relaxing": "Sr, P at 0.6 Å, Sr₂O at 2.8 Å", "on_the_relaxed_bare_face": "each element's outermost atom lies at a depth of 0.0 Å for Sr, 0.6 Å for P and 2.5 Å for O", "note": "The lattice lengths are the unstrained crystal's, and the bare levels the strained film's.", "hse06_gap_eV": 1.91, "r2scan_rvv10_gap_without_spin_orbit_coupling_eV": 1.52, "spin_orbit_coupling_included": true, "bare_ionisation_energy_eV": 4.0, "bare_electron_affinity_eV": 2.09}, "fit": "5 cells of Sr₄P₂O(001) on 4 of BaWO₄(001), with [120] along [100], in 125.8 Å² and 249 atoms; the film is strained by +4.6% and +4.6% in the plane and −2.1% along its normal", "values": {"valence_offset_eV": 4.02, "conduction_offset_eV": -0.29, "work_of_separation_J_per_m2": 0.63, "shortest_distance_across_A": 2.51, "interface_dipole_eV": -0.01, "alignment": "straddling (type I), with the lower conduction edge in Sr₄P₂O and the higher valence edge in Sr₄P₂O"}, "standard_errors": {}, "definitions": {"valence_offset_eV": "The film's valence edge less the substrate's.", "conduction_offset_eV": "The film's conduction edge less the substrate's.", "work_of_separation_J_per_m2": "The energy to part the interface into two relaxed slabs, with the film still strained.", "shortest_distance_across_A": "The shortest distance between an atom of the substrate and one of the film.", "interface_dipole_eV": "How far joining raises the film's levels against the substrate's, from where a common vacuum level puts them."}, "search": ["the learned potential PET-MAD, with D3's dispersion, relaxed 32 placings, and has a work of separation of 0.78 J/m² for this one", "BaWO₄ ends, before relaxing and in one cell of its face, in O₂, BaW at 1.0 Å, O₂ at 2.0 Å", "Sr₄P₂O ends, before relaxing and in one cell of its face, in Sr, P at 0.6 Å, Sr₂O at 2.8 Å"], "other_endings": [], "bonding": "shortest distance across 2.51 Å (Sr–O, the film's atom first); contacts within 1.17 times their covalent radii and 0.7 Å of both atoms' shortest: Sr–O 6.4 per nm² at 2.51–2.64 Å, P–Ba 1.6 per nm² at 3.59–3.60 Å", "structure": {"cell_A": [[11.218, 0.0, 0.0], [0.0, 11.218, 0.0], [0.0, 0.0, 56.0]], "symbols": "O O Ba W O O O O Ba W O O O O Ba W O O O O Ba W O O O O Ba W O O O O Ba W O O O O Ba W O O O O Ba W O O O O Ba W O O O O Ba W O O O O Ba W O O O O Ba W O O O O Ba W O O O O Ba W O O O O Ba W O O O O Ba W O O O O Ba W O O O O Ba W O O O O Ba W O O O O Ba W O O O O Ba W O O O O Ba W O O O O Ba W O O O O Ba W O O Sr P Sr Sr O P Sr Sr P Sr Sr O P Sr Sr P Sr Sr O P Sr Sr P Sr Sr O P Sr Sr P Sr Sr O P Sr Sr P Sr Sr O P Sr Sr P Sr Sr O P Sr Sr P Sr Sr O P Sr Sr P Sr Sr O P Sr Sr P Sr Sr O P Sr Sr P Sr Sr O P Sr Sr P Sr Sr O P Sr Sr P Sr Sr O P Sr Sr P Sr Sr O P Sr Sr P Sr Sr O P Sr", "substrate_atoms": 144, "positions_from_the_learned_potential_A": [[1.21, 3.6, 7.59], [4.38, 2.01, 7.59], [2.81, 11.22, 8.51], [11.21, 2.8, 8.6], [4.8, 4.11, 9.54], [0.81, 1.49, 9.53], [3.53, 1.51, 10.67], [2.08, 4.1, 10.66], [0.0, 0.0, 11.65], [2.81, 2.8, 11.65], [1.51, 2.09, 12.65], [4.1, 3.52, 12.65], [4.1, 0.72, 13.79], [1.51, 4.89, 13.79], [0.0, 2.8, 14.79], [2.8, 0.0, 14.79], [2.09, 1.3, 15.79], [3.52, 4.31, 15.79], [0.72, 4.31, 16.93], [4.89, 1.3, 16.93], [2.8, 2.8, 17.93], [0.0, 0.0, 17.93], [4.31, 4.89, 18.93], [1.3, 0.72, 18.93], [1.3, 3.52, 20.07], [4.31, 2.09, 20.07], [2.8, 0.02, 20.96], [11.2, 2.84, 21.06], [4.9, 4.03, 22.08], [0.7, 1.58, 22.09], [3.21, 1.31, 23.34], [2.41, 4.3, 23.34], [0.18, 0.07, 24.2], [2.8, 2.8, 24.23], [1.34, 2.52, 25.2], [4.26, 3.09, 25.2], [1.21, 9.21, 7.59], [4.38, 7.62, 7.59], [2.81, 5.61, 8.51], [11.21, 8.41, 8.6], [4.8, 9.71, 9.54], [0.81, 7.1, 9.53], [3.53, 7.12, 10.67], [2.08, 9.71, 10.66], [0.0, 5.61, 11.65], [2.81, 8.41, 11.65], [1.51, 7.7, 12.65], [4.1, 9.13, 12.65], [4.1, 6.33, 13.79], [1.51, 10.5, 13.79], [0.0, 8.41, 14.79], [2.8, 5.61, 14.79], [2.09, 6.9, 15.79], [3.52, 9.92, 15.79], [0.72, 9.92, 16.93], [4.89, 6.9, 16.93], [2.8, 8.41, 17.93], [0.0, 5.61, 17.93], [4.31, 10.5, 18.93], [1.3, 6.33, 18.93], [1.3, 9.13, 20.07], [4.31, 7.7, 20.07], [2.8, 5.59, 20.95], [11.22, 8.43, 21.07], [4.82, 9.65, 22.09], [0.77, 7.18, 22.1], [3.63, 7.09, 23.01], [1.97, 9.72, 23.03], [0.03, 5.7, 24.24], [2.82, 8.41, 23.89], [1.73, 7.67, 25.07], [3.99, 9.14, 25.01], [6.82, 3.6, 7.59], [9.99, 2.01, 7.59], [8.41, 11.22, 8.51], [5.61, 2.8, 8.6], [10.4, 4.11, 9.54], [6.42, 1.49, 9.53], [9.14, 1.51, 10.67], [7.68, 4.1, 10.66], [5.61, 0.0, 11.65], [8.41, 2.8, 11.65], [7.12, 2.09, 12.65], [9.71, 3.52, 12.65], [9.71, 0.72, 13.79], [7.12, 4.89, 13.79], [5.61, 2.8, 14.79], [8.41, 0.0, 14.79], [7.7, 1.3, 15.79], [9.13, 4.31, 15.79], [6.33, 4.31, 16.93], [10.5, 1.3, 16.93], [8.41, 2.8, 17.93], [5.61, 0.0, 17.93], [9.92, 4.89, 18.93], [6.9, 0.72, 18.93], [6.9, 3.52, 20.07], [9.92, 2.09, 20.07], [8.42, 11.21, 21.02], [5.63, 2.77, 21.05], [10.54, 4.15, 22.08], [6.29, 1.46, 22.08], [9.14, 1.48, 23.27], [7.7, 4.13, 23.26], [5.57, 11.14, 24.2], [8.42, 2.81, 24.21], [7.07, 2.1, 25.15], [9.74, 3.53, 25.17], [6.82, 9.21, 7.59], [9.99, 7.62, 7.59], [8.41, 5.61, 8.51], [5.61, 8.41, 8.6], [10.4, 9.71, 9.54], [6.42, 7.1, 9.53], [9.14, 7.12, 10.67], [7.68, 9.71, 10.66], [5.61, 5.61, 11.65], [8.41, 8.41, 11.65], [7.12, 7.7, 12.65], [9.71, 9.13, 12.65], [9.71, 6.33, 13.79], [7.12, 10.5, 13.79], [5.61, 8.41, 14.79], [8.41, 5.61, 14.79], [7.7, 6.9, 15.79], [9.13, 9.92, 15.79], [6.33, 9.92, 16.93], [10.5, 6.9, 16.93], [8.41, 8.41, 17.93], [5.61, 5.61, 17.93], [9.92, 10.5, 18.93], [6.9, 6.33, 18.93], [6.9, 9.13, 20.07], [9.92, 7.7, 20.07], [8.42, 5.63, 21.03], [5.61, 8.4, 21.06], [10.49, 9.74, 22.06], [6.34, 7.09, 22.05], [9.34, 7.27, 23.24], [7.49, 9.59, 23.16], [5.43, 5.51, 24.17], [8.39, 8.44, 24.18], [7.26, 7.44, 25.13], [9.44, 9.5, 25.18], [9.5, 10.63, 48.41], [8.38, 2.79, 47.86], [7.25, 0.54, 45.79], [10.62, 1.66, 45.78], [9.5, 10.63, 45.87], [8.38, 2.78, 43.67], [9.5, 10.63, 43.02], [8.38, 2.78, 40.67], [7.26, 6.14, 40.02], [10.62, 1.66, 37.94], [7.26, 0.54, 37.94], [8.38, 2.78, 37.94], [9.5, 10.63, 35.86], [8.37, 2.78, 35.21], [9.5, 10.63, 32.86], [8.38, 2.78, 32.21], [7.18, 0.51, 30.15], [10.62, 1.57, 30.25], [9.47, 10.57, 30.25], [8.41, 2.62, 28.29], [7.3, 6.66, 27.5], [0.53, 3.9, 48.41], [10.62, 7.28, 47.86], [9.5, 5.03, 45.79], [1.64, 6.15, 45.78], [0.53, 3.9, 45.87], [10.62, 7.27, 43.67], [0.52, 3.9, 43.02], [10.62, 7.27, 40.67], [9.5, 10.63, 40.02], [1.65, 6.14, 37.94], [9.5, 5.02, 37.94], [10.62, 7.26, 37.94], [0.52, 3.9, 35.86], [10.62, 7.27, 35.21], [0.52, 3.9, 32.86], [10.62, 7.27, 32.21], [9.52, 4.99, 30.06], [1.61, 6.1, 29.84], [0.54, 3.85, 30.15], [10.4, 7.14, 27.97], [9.28, 10.44, 27.53], [5.01, 1.65, 48.41], [3.89, 5.03, 47.86], [2.77, 2.78, 45.79], [6.13, 3.9, 45.78], [5.02, 1.66, 45.87], [3.89, 5.02, 43.67], [5.01, 1.66, 43.02], [3.89, 5.02, 40.67], [2.77, 8.39, 40.02], [6.13, 3.9, 37.94], [2.77, 2.78, 37.94], [3.89, 5.02, 37.94], [5.01, 1.66, 35.86], [3.89, 5.02, 35.21], [5.01, 1.66, 32.86], [3.89, 5.02, 32.21], [2.77, 2.81, 29.98], [6.17, 3.97, 30.22], [4.98, 1.73, 30.22], [4.32, 5.27, 27.91], [3.06, 8.39, 27.29], [7.26, 6.14, 48.41], [6.13, 9.52, 47.86], [5.01, 7.27, 45.79], [8.38, 8.39, 45.78], [7.26, 6.15, 45.87], [6.13, 9.51, 43.67], [7.25, 6.14, 43.02], [6.13, 9.51, 40.67], [5.01, 1.66, 40.02], [8.38, 8.39, 37.94], [5.01, 7.27, 37.94], [6.13, 9.51, 37.94], [7.26, 6.14, 35.86], [6.13, 9.51, 35.21], [7.25, 6.15, 32.86], [6.13, 9.51, 32.21], [5.01, 7.32, 30.18], [8.42, 8.36, 30.32], [7.27, 6.19, 30.3], [6.18, 9.66, 27.99], [5.61, 2.39, 27.2], [2.77, 8.38, 48.41], [1.65, 0.54, 47.86], [0.52, 9.51, 45.79], [3.89, 10.63, 45.78], [2.77, 8.39, 45.87], [1.65, 0.54, 43.67], [2.77, 8.39, 43.02], [1.65, 0.54, 40.67], [0.53, 3.9, 40.02], [3.89, 10.63, 37.94], [0.52, 9.51, 37.94], [1.65, 0.53, 37.94], [2.77, 8.39, 35.86], [1.64, 0.54, 35.21], [2.77, 8.39, 32.86], [1.65, 0.53, 32.21], [0.52, 9.43, 30.0], [3.83, 10.74, 29.91], [2.78, 8.39, 29.95], [1.3, 0.38, 27.93], [11.2, 3.15, 27.22]], "relaxed_positions_A": [[1.21, 3.6, 7.59], [4.38, 2.01, 7.59], [2.81, 11.22, 8.51], [11.21, 2.8, 8.6], [4.8, 4.11, 9.54], [0.81, 1.49, 9.53], [3.53, 1.51, 10.67], [2.08, 4.1, 10.66], [0.0, 0.0, 11.65], [2.81, 2.8, 11.65], [1.51, 2.09, 12.65], [4.1, 3.52, 12.65], [4.1, 0.72, 13.79], [1.51, 4.89, 13.79], [0.0, 2.8, 14.79], [2.8, 0.0, 14.79], [2.09, 1.3, 15.79], [3.52, 4.31, 15.79], [0.72, 4.31, 16.93], [4.89, 1.3, 16.93], [2.8, 2.8, 17.93], [0.0, 0.0, 17.93], [4.31, 4.89, 18.93], [1.3, 0.72, 18.93], [1.3, 3.52, 20.07], [4.31, 2.09, 20.07], [2.79, 0.02, 21.02], [11.2, 2.84, 21.07], [4.91, 4.02, 22.09], [0.69, 1.58, 22.1], [3.17, 1.3, 23.33], [2.45, 4.32, 23.35], [0.22, 0.09, 24.31], [2.78, 2.8, 24.24], [1.3, 2.56, 25.18], [4.24, 3.02, 25.23], [1.21, 9.21, 7.59], [4.38, 7.62, 7.59], [2.81, 5.61, 8.51], [11.21, 8.41, 8.6], [4.8, 9.71, 9.54], [0.81, 7.1, 9.53], [3.53, 7.12, 10.67], [2.08, 9.71, 10.66], [0.0, 5.61, 11.65], [2.81, 8.41, 11.65], [1.51, 7.7, 12.65], [4.1, 9.13, 12.65], [4.1, 6.33, 13.79], [1.51, 10.5, 13.79], [0.0, 8.41, 14.79], [2.8, 5.61, 14.79], [2.09, 6.9, 15.79], [3.52, 9.92, 15.79], [0.72, 9.92, 16.93], [4.89, 6.9, 16.93], [2.8, 8.41, 17.93], [0.0, 5.61, 17.93], [4.31, 10.5, 18.93], [1.3, 6.33, 18.93], [1.3, 9.13, 20.07], [4.31, 7.7, 20.07], [2.81, 5.58, 21.02], [11.22, 8.43, 21.08], [4.81, 9.65, 22.09], [0.78, 7.17, 22.1], [3.66, 7.11, 22.98], [1.95, 9.72, 23.0], [0.03, 5.74, 24.34], [2.82, 8.42, 23.86], [1.71, 7.67, 25.03], [3.98, 9.15, 24.98], [6.82, 3.6, 7.59], [9.99, 2.01, 7.59], [8.41, 11.22, 8.51], [5.61, 2.8, 8.6], [10.4, 4.11, 9.54], [6.42, 1.49, 9.53], [9.14, 1.51, 10.67], [7.68, 4.1, 10.66], [5.61, 0.0, 11.65], [8.41, 2.8, 11.65], [7.12, 2.09, 12.65], [9.71, 3.52, 12.65], [9.71, 0.72, 13.79], [7.12, 4.89, 13.79], [5.61, 2.8, 14.79], [8.41, 0.0, 14.79], [7.7, 1.3, 15.79], [9.13, 4.31, 15.79], [6.33, 4.31, 16.93], [10.5, 1.3, 16.93], [8.41, 2.8, 17.93], [5.61, 0.0, 17.93], [9.92, 4.89, 18.93], [6.9, 0.72, 18.93], [6.9, 3.52, 20.07], [9.92, 2.09, 20.07], [8.42, 11.21, 21.1], [5.63, 2.77, 21.06], [10.55, 4.17, 22.08], [6.28, 1.44, 22.07], [9.15, 1.5, 23.29], [7.67, 4.1, 23.23], [5.56, 11.14, 24.28], [8.4, 2.82, 24.23], [7.04, 2.09, 25.13], [9.71, 3.6, 25.15], [6.82, 9.21, 7.59], [9.99, 7.62, 7.59], [8.41, 5.61, 8.51], [5.61, 8.41, 8.6], [10.4, 9.71, 9.54], [6.42, 7.1, 9.53], [9.14, 7.12, 10.67], [7.68, 9.71, 10.66], [5.61, 5.61, 11.65], [8.41, 8.41, 11.65], [7.12, 7.7, 12.65], [9.71, 9.13, 12.65], [9.71, 6.33, 13.79], [7.12, 10.5, 13.79], [5.61, 8.41, 14.79], [8.41, 5.61, 14.79], [7.7, 6.9, 15.79], [9.13, 9.92, 15.79], [6.33, 9.92, 16.93], [10.5, 6.9, 16.93], [8.41, 8.41, 17.93], [5.61, 5.61, 17.93], [9.92, 10.5, 18.93], [6.9, 6.33, 18.93], [6.9, 9.13, 20.07], [9.92, 7.7, 20.07], [8.41, 5.63, 21.1], [5.61, 8.4, 21.08], [10.5, 9.76, 22.04], [6.33, 7.07, 22.04], [9.37, 7.3, 23.16], [7.44, 9.55, 23.12], [5.37, 5.48, 24.28], [8.39, 8.43, 24.14], [7.3, 7.36, 25.08], [9.43, 9.51, 25.11], [9.52, 10.63, 48.27], [8.39, 2.79, 47.72], [7.27, 0.54, 45.65], [10.63, 1.66, 45.65], [9.52, 10.64, 45.73], [8.39, 2.78, 43.53], [9.51, 10.63, 42.88], [8.39, 2.78, 40.53], [7.27, 6.15, 39.88], [10.64, 1.66, 37.8], [7.27, 0.54, 37.8], [8.39, 2.78, 37.8], [9.51, 10.63, 35.72], [8.39, 2.78, 35.07], [9.51, 10.63, 32.72], [8.39, 2.78, 32.07], [7.22, 0.53, 30.06], [10.62, 1.56, 30.13], [9.49, 10.57, 30.1], [8.42, 2.65, 28.16], [7.35, 6.59, 27.47], [0.54, 3.9, 48.27], [10.64, 7.28, 47.72], [9.51, 5.03, 45.65], [1.66, 6.15, 45.65], [0.54, 3.9, 45.73], [10.64, 7.27, 43.53], [0.54, 3.9, 42.88], [10.64, 7.27, 40.53], [9.52, 10.63, 39.88], [1.66, 6.15, 37.8], [9.51, 5.02, 37.8], [10.64, 7.27, 37.8], [0.54, 3.9, 35.72], [10.63, 7.27, 35.07], [0.54, 3.9, 32.72], [10.64, 7.27, 32.07], [9.53, 4.99, 29.98], [1.65, 6.09, 29.74], [0.55, 3.83, 29.9], [10.47, 7.1, 27.83], [9.32, 10.42, 27.48], [5.03, 1.65, 48.27], [3.91, 5.03, 47.72], [2.78, 2.78, 45.65], [6.15, 3.9, 45.65], [5.03, 1.66, 45.73], [3.91, 5.02, 43.53], [5.03, 1.66, 42.88], [3.91, 5.03, 40.53], [2.79, 8.39, 39.88], [6.15, 3.9, 37.8], [2.78, 2.78, 37.8], [3.91, 5.02, 37.8], [5.03, 1.66, 35.72], [3.9, 5.02, 35.07], [5.03, 1.66, 32.72], [3.91, 5.02, 32.07], [2.78, 2.79, 29.88], [6.18, 3.99, 30.1], [5.01, 1.75, 29.92], [4.34, 5.33, 27.72], [2.95, 8.4, 27.24], [7.27, 6.14, 48.27], [6.15, 9.52, 47.72], [5.03, 7.27, 45.65], [8.39, 8.39, 45.65], [7.27, 6.15, 45.73], [6.15, 9.51, 43.53], [7.27, 6.15, 42.88], [6.15, 9.51, 40.53], [5.03, 1.66, 39.88], [8.39, 8.39, 37.8], [5.03, 7.27, 37.8], [6.15, 9.51, 37.8], [7.27, 6.15, 35.72], [6.15, 9.51, 35.07], [7.27, 6.15, 32.72], [6.15, 9.51, 32.07], [5.03, 7.34, 30.05], [8.42, 8.38, 30.21], [7.29, 6.21, 30.11], [6.23, 9.66, 27.86], [5.58, 2.29, 27.26], [2.79, 8.39, 48.27], [1.66, 0.55, 47.72], [0.54, 9.52, 45.65], [3.9, 10.63, 45.65], [2.79, 8.39, 45.73], [1.66, 0.54, 43.53], [2.78, 8.39, 42.88], [1.66, 0.54, 40.53], [0.54, 3.9, 39.88], [3.91, 10.63, 37.8], [0.54, 9.51, 37.8], [1.66, 0.54, 37.8], [2.78, 8.39, 35.72], [1.66, 0.54, 35.07], [2.78, 8.39, 32.72], [1.66, 0.54, 32.07], [0.53, 9.43, 29.94], [3.88, 10.71, 29.79], [2.79, 8.39, 29.84], [1.28, 0.29, 27.73], [11.2, 3.24, 27.25]], "largest_force_eV_per_A": 0.044}, "run_times": ["structure search with the learned potential PET-MAD and D3 (249 atoms): 601 s on 16 vCPUs (AMD EPYC).", "r²SCAN+rVV10 potentials and edges of a bulk crystal in our DFT code, 2 runs (7 to 12 atoms): 6 s each on 16 vCPUs (AMD EPYC).", "HSE06 band edges of a bulk crystal in our DFT code, 2 runs (7 to 12 atoms): 9 to 25 s each on 16 vCPUs (AMD EPYC, Intel Xeon).", "r²SCAN+rVV10 relaxation of a slab in our DFT code, 3 runs (105 to 249 atoms): 148 to 1,376 s each on 16 vCPUs (AMD EPYC).", "r²SCAN+rVV10 single point of a slab in our DFT code, 3 runs (105 to 249 atoms): 51 to 446 s each on 16 vCPUs (AMD EPYC)."]}